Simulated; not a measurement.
{"series": "The ideal strength of D0₂₂ crystals in shear on (1 1 0) along [1 -1 0]", "what_changes": "the crystal", "about": "These values are gathered from the members' own records, and the series may have further members that aren't given here. A pair of members is compared in the methods that have both. The methods disagree on it if two put it in opposite orders, each by more than any stated margin, and it's otherwise too close to tell if one is within that margin. Signs are counted likewise. A percentage is null where the mean size is within the margin. Agreement between methods doesn't show that they're right.", "quantities": [{"quantity": "the peak stress, in GPa", "methods_and_checks": ["The ideal strength is the first peak of the true stress against the engineering strain, along a path that keeps the cell's periodicity and the symmetry that the load leaves. It is an upper bound for a crystal with no defects, and real ones usually fail far below it. Each functional followed its own path in VASP 6.6.1 (a patched build). On the cases calculated so far, the main method missed its check against published measurements, most of them taken from abstracts or at second hand: a crystal's lowest limit in shear differed from the stress at an indenter's first pop-in by 38% (1.9 GPa) at the median of 22 crystals, and was the higher in 12, and the order was right in 83% of the pairs whose measurements differ by over 30%."], "members": [{"member": "D0₂₂ NbAl3", "note": "In r²SCAN the path becomes unstable at about 18.1% strain and 12.4 GPa, which is 97% of its highest stress, by a soft phonon at q = (0.5, -0.5, 0). Beyond that the crystal would leave this path. It may fail there, or turn into a less symmetric form that carries more, which wasn't followed.", "r2SCAN": 12.8, "PBEsol": 11.5, "RPBE": 10.8}, {"member": "D0₂₂ TaAl3", "note": "In r²SCAN the path becomes unstable at about 16.4% strain and 11.1 GPa, which is 96% of its highest stress, by a soft phonon at q = (0.5, -0.5, 0). Beyond that the crystal would leave this path. It may fail there, or turn into a less symmetric form that carries more, which wasn't followed.", "r2SCAN": 11.6, "PBEsol": 10.3, "RPBE": 9.62}], "agreement": {"margin": 0.2, "all methods": {"on_each_member's_sign": {"agree": 2, "disagree": 0}, "on_each_pair's_order": {"agree": 1, "disagree": 0}}, "PBEsol against r2SCAN": {"on_each_member's_sign": {"agree": 2, "disagree": 0}, "on_each_pair's_order": {"agree": 1, "disagree": 0}, "mean_difference": -1.3, "mean_absolute_difference_as_percent_of_the_mean_size": 10.7, "mean_absolute_difference_in_changes_between_members_as_percent_of_their_mean_size": 0.0}, "RPBE against r2SCAN": {"on_each_member's_sign": {"agree": 2, "disagree": 0}, "on_each_pair's_order": {"agree": 1, "disagree": 0}, "mean_difference": -1.99, "mean_absolute_difference_as_percent_of_the_mean_size": 16.3, "mean_absolute_difference_in_changes_between_members_as_percent_of_their_mean_size": 1.7}}}, {"quantity": "the strain at the peak, in per cent", "methods_and_checks": ["The ideal strength is the first peak of the true stress against the engineering strain, along a path that keeps the cell's periodicity and the symmetry that the load leaves. It is an upper bound for a crystal with no defects, and real ones usually fail far below it. Each functional followed its own path in VASP 6.6.1 (a patched build). On the cases calculated so far, the main method missed its check against published measurements, most of them taken from abstracts or at second hand: a crystal's lowest limit in shear differed from the stress at an indenter's first pop-in by 38% (1.9 GPa) at the median of 22 crystals, and was the higher in 12, and the order was right in 83% of the pairs whose measurements differ by over 30%."], "members": [{"member": "D0₂₂ NbAl3", "note": "In r²SCAN the path becomes unstable at about 18.1% strain and 12.4 GPa, which is 97% of its highest stress, by a soft phonon at q = (0.5, -0.5, 0). Beyond that the crystal would leave this path. It may fail there, or turn into a less symmetric form that carries more, which wasn't followed.", "r2SCAN": 20.2, "PBEsol": 19.0, "RPBE": 19.1}, {"member": "D0₂₂ TaAl3", "note": "In r²SCAN the path becomes unstable at about 16.4% strain and 11.1 GPa, which is 96% of its highest stress, by a soft phonon at q = (0.5, -0.5, 0). Beyond that the crystal would leave this path. It may fail there, or turn into a less symmetric form that carries more, which wasn't followed.", "r2SCAN": 18.8, "PBEsol": 17.5, "RPBE": 17.5}], "agreement": {"margin": 2.0, "all methods": {"on_each_member's_sign": {"agree": 2, "disagree": 0}, "on_each_pair's_order": {"agree": 0, "disagree": 0, "too_close_to_tell": 1}}, "PBEsol against r2SCAN": {"on_each_member's_sign": {"agree": 2, "disagree": 0}, "on_each_pair's_order": {"agree": 0, "disagree": 0, "too_close_to_tell": 1}, "mean_difference": -1.25, "mean_absolute_difference_as_percent_of_the_mean_size": 6.4, "mean_absolute_difference_in_changes_between_members_as_percent_of_their_mean_size": null}, "RPBE against r2SCAN": {"on_each_member's_sign": {"agree": 2, "disagree": 0}, "on_each_pair's_order": {"agree": 0, "disagree": 0, "too_close_to_tell": 1}, "mean_difference": -1.2, "mean_absolute_difference_as_percent_of_the_mean_size": 6.2, "mean_absolute_difference_in_changes_between_members_as_percent_of_their_mean_size": null}}}]}